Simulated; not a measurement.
{"property": "segregation of a dopant, solute or vacancy to a planar fault", "host": "W", "host_structure": "bcc", "fault": "top of the slip by 1/2[1 -1 1] on (1 1 0)", "guest": "Os on a site of W", "series": ["Guests on sites of W at the top of the slip by 1/2[1 -1 1] on (1 1 0) in bcc W"], "definition": "A segregation energy is that of the cell with the guest at a site, less that with it at the reference, 10.2 Å from the fault's middle. A negative one means that the fault binds the guest. The crystal has slipped by 0.50 of the vector, where its energy is highest, so a negative one lowers the barrier to slip.", "method": "r²SCAN, with plane waves and PAW, in a fixed periodic cell of 120 sites, in which the faults lie 23 Å apart and the guest 9.0 Å from its images. The learned potential PET-MAD, which knows no charge, relaxed 15 starts, with the guest or its neighbours pushed off each site. r²SCAN relaxed every atom, from each ideal site, keeping each start's symmetry, with each atomic plane's centre held sideways. The plane waves faded out smoothly about a cutoff of 540 eV, with Gaussian smearing of 0.2 eV, and energies are taken to zero width. It was relaxed on 4×3×1 k-points, and its energy is on 7×6×2 (generalised). The DFT code's search for lower electronic states ran on each final structure, on the coarser mesh, and included magnetic ones. PBEsol and RPBE repeated the main sites as single points on r²SCAN's structures, at 330 and 330 eV. The structures were scaled by 0.995 for PBEsol and 1.009 for RPBE, which brings the pure host to that functional's own volume. There is no spin–orbit coupling, and no vibration or temperature. Neighbours are listed out to 3.35 Å, or to 1.22 times the nearest one's distance if that is more.", "known_errors": "These segregation energies haven't been checked against measurements. Wider or longer cells, or denser k-meshes, moved the energies of ten substitutional solutes in nonmagnetic elemental metals by 0.005 eV (5%) on average, and at most by 0.02. Larger cells weren't tried in compounds. A search with three times the starts and no symmetry changed one of 13 cases drawn at random, none of them an interstitial, by over 0.01 eV. That was Ni in TiN, by 0.06, which can leave its site in several directions. A metal's expansion is an estimate, corrected by the finer mesh's stress and a guessed stiffness, and can differ by 0.05 Å from its relaxed structure's.", "segregation_energy_on_the_site_nearest_the_fault's_middle_eV": {"r2SCAN": -0.667, "PBEsol": -0.656, "RPBE": -0.646}, "agreement": "The methods agree on the sign. They span 0.021, or 3% of their mean size.", "sites": [{"height_ang": -1.22, "segregation_energy_eV": {"r2SCAN": -0.667, "PBEsol": -0.656, "RPBE": -0.646}, "r2SCAN": {"without_the_guest": {"neighbours_ang": "6 W at 2.744, 2 W at 2.796, 4 W at 3.169", "bader_charge_e": 0.0}, "neighbours_ang": "2 W at 2.653, 2 W at 2.727, 2 W at 2.752, 1 W at 2.834, 1 W at 2.839, 2 W at 3.082, 2 W at 3.136", "move_off_the_site_ang": 0.12, "bader_charge_e": -1.11, "segregation_on_the_coarser_mesh_eV": -0.665}}, {"height_ang": -3.46, "segregation_energy_eV": {"r2SCAN": -0.259, "PBEsol": -0.246, "RPBE": -0.245}, "r2SCAN": {"without_the_guest": {"neighbours_ang": "2 W at 2.738, 6 W at 2.744, 2 W at 3.164, 4 W at 3.169", "bader_charge_e": 0.0}, "neighbours_ang": "6 W at 2.749, 2 W at 2.756, 2 W at 3.139, 4 W at 3.147", "move_off_the_site_ang": 0.0, "bader_charge_e": -1.14, "segregation_on_the_coarser_mesh_eV": -0.252}}, {"height_ang": -5.69, "segregation_energy_eV": {"r2SCAN": -0.059}, "r2SCAN": {"without_the_guest": {"neighbours_ang": "2 W at 2.738, 6 W at 2.744, 4 W at 3.166, 2 W at 3.169", "bader_charge_e": 0.0}, "neighbours_ang": "2 W at 2.740, 6 W at 2.752, 2 W at 3.139, 3 W at 3.151, 1 W at 3.154", "move_off_the_site_ang": 0.01, "bader_charge_e": -1.16, "segregation_on_the_coarser_mesh_eV": -0.055}}, {"height_ang": -7.93, "segregation_energy_eV": {"r2SCAN": -0.006}, "r2SCAN": {"without_the_guest": {"neighbours_ang": "8 W at 2.745, 6 W at 3.169", "bader_charge_e": 0.0}, "neighbours_ang": "6 W at 2.749, 2 W at 2.752, 6 W at 3.148", "move_off_the_site_ang": 0.0, "bader_charge_e": -1.16, "segregation_on_the_coarser_mesh_eV": 0.01}}, {"height_ang": -10.18, "role": "the reference", "stands_at_eV": 0.0, "r2SCAN": {"without_the_guest": {"neighbours_ang": "8 W at 2.744, 6 W at 3.169", "bader_charge_e": 0.0}, "neighbours_ang": "8 W at 2.750, 6 W at 3.149", "move_off_the_site_ang": 0.0, "bader_charge_e": -1.16}}], "change_in_the_fault's_energy_for_each_percent_of_those_sites_mJ_per_m2": {"about": "It's an estimate for dilute guests spread at random, with no segregation. One part sums the energies on the 6 atomic planes of W nearest the fault, and is uncertain by about 0.8, from the reference alone. The other is from the clean fault's energies in the DFT code under biaxial strains of ±2%, as each per cent changes the lattice by −0.034%, taken as alike along all axes.", "r2SCAN": -45.1, "its_parts": {"from_the_sites": -44.5, "from_the_lattice": -0.6}}, "relaxation_volume_at_the_reference_from_the_cell's_pressure_r2SCAN_ang3": -1.6, "clean_fault_r2SCAN": {"energy_mJ_per_m2": 1942, "expansion_along_the_normal_ang": 0.18, "volume_for_each_site_ang3": 16.04}, "perfect_crystal_r2SCAN": {"space_group": "Im-3m (229)", "unstrained_cell_to_which_the_indices_refer": {"a_ang": 3.169, "b_ang": 3.169, "c_ang": 3.169, "alpha": 90.0, "beta": 90.0, "gamma": 90.0}, "bulk_modulus_at_fixed_shape_and_sites_GPa": 319}, "structures_r2SCAN": {"about": "The atoms are those nearest the guest, in Å from it, with z along the fault's normal.", "cell_ang": [[7.318, -5.175, 0.0], [1.83, 10.35, 0.0], [0.457, -1.294, 22.59]], "at_a_height_of_-1.22_ang": ["Os 0.000 0.000 0.000", "W -0.919 -1.297 -2.124", "W 0.923 1.297 -2.123", "W -0.902 2.567 0.147", "W 0.907 -2.568 0.147", "W -2.748 0.005 0.109", "W 2.750 -0.006 0.112", "W -1.356 0.015 2.489", "W 1.359 -0.013 2.492", "W -1.824 1.293 -2.120", "W 1.828 -1.293 -2.120", "W -1.812 -2.554 0.130", "W 1.817 2.555 0.131", "W -0.463 -2.617 2.585", "W 0.467 2.615 2.587", "W -2.279 2.588 2.562", "W 2.285 -2.588 2.559", "W 0.002 0.000 -4.352", "W 0.005 3.875 -2.113", "W -0.001 -3.874 -2.114", "W -3.655 -1.294 -2.117", "W 3.658 1.294 -2.117", "W 3.662 -2.587 0.120", "W 4.108 0.008 2.548", "W -3.197 -2.592 2.561", "W 3.201 2.592 2.560", "W 0.456 -1.286 4.776", "W -0.453 1.286 4.777"], "at_the_reference": ["Os 0.000 0.000 0.000", "W -0.916 -1.296 -2.244", "W -0.917 -1.296 2.245", "W 0.917 1.298 -2.243", "W 0.917 -2.592 -0.001", "W 0.916 1.299 2.246", "W -0.917 2.595 -0.001", "W 2.752 0.002 0.000", "W -2.752 0.002 -0.001", "W -1.817 -2.568 -0.001", "W 1.819 -1.284 -2.225", "W -1.819 1.287 -2.225", "W 1.817 2.571 -0.001", "W -1.819 1.288 2.226", "W 1.820 -1.285 2.227", "W 0.000 0.001 4.474", "W 0.000 -3.876 -2.237", "W 0.000 0.001 -4.476", "W -3.656 -1.291 -2.237", "W 0.000 -3.876 2.238", "W 3.656 1.294 -2.236", "W -3.656 -1.291 2.238", "W 0.000 3.879 -2.237", "W 3.656 1.294 2.238", "W 0.001 3.879 2.238", "W 3.659 -2.586 -0.001"]}, "run_times": ["r²SCAN relaxation of the perfect crystal, in the DFT code (1 atoms): 11 s on 8 vCPUs (AMD EPYC).", "r²SCAN single points of the perfect crystal, in the DFT code (10 atoms): 65 s on 8 vCPUs (AMD EPYC).", "r²SCAN relaxations and single points along a slip, in the DFT code (10 atoms): 634 s on 16 vCPUs (AMD EPYC).", "a search of a guest's sites and forms on the learned potential PET-MAD (120 atoms): 54 s on 16 vCPUs (AMD EPYC).", "r²SCAN runs of the wide cell without a guest, in the DFT code, 2 runs (120 atoms): 504 to 864 s each on 16 vCPUs (AMD EPYC).", "r²SCAN relaxation and single point of a guest at one site, in the DFT code, 5 runs (120 atoms): 63 to 72 s each on one H100.", "PBEsol search for the perfect crystal's volume, in the DFT code (1 atoms): 5 s on 8 vCPUs (AMD EPYC).", "PBEsol single points on r²SCAN's structures, in the DFT code, 3 runs (120 atoms): 715 to 1,480 s each on 16 vCPUs (AMD EPYC 9755, Intel Xeon, Intel Xeon 6975P-C).", "RPBE search for the perfect crystal's volume, in the DFT code (1 atoms): 5 s on 8 vCPUs (AMD EPYC).", "RPBE single points on r²SCAN's structures, in the DFT code, 3 runs (120 atoms): 693 to 853 s each on 16 vCPUs (AMD EPYC, Intel Xeon, Intel Xeon 6975P-C)."]}